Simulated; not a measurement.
{"formula": "Pd7Cu2", "space_group": "C2/m", "property": "magnetocrystalline anisotropy and orbital moments", "method": {"name": "r²SCAN with spin–orbit coupling, in the projected form, by second variation, summed by tetrahedra, without the spins' canting", "program": "dft", "known_error": "On 20 ferromagnetic metals in our tests, given their measured structures and orders, it had the measured easy direction for 16 and the anisotropy constant within a factor of two for 10, but another order can reverse its sign. r²SCAN has no unique form for spins that can tilt. On 60 random magnets with small cells, in the DFT code but with smearing, older PAW data and coarser k-meshes, the spin–orbit part in its multicollinear form, which we trust less, differed from the projected form's by a median of 21%, and had the other sign for 6."}, "notes": ["The anisotropy is for 0 K, and includes the dipolar energy. We haven't tested the orbital moments against measurements.", "An element's sites are numbered as they come in the structure."], "caution": "The crystal's structure or ground state is in some doubt; see the notes after the results.", "structure": {"cell": {"a": 11.585, "b": 3.845, "c": 6.06, "beta": 108.48}, "sites": [["Pd", "2a", 0, 0, 0], ["Pd", "4i", 0.1146, 0, 0.6758], ["Pd", "4i", 0.2223, 0, 0.3224], ["Pd", "4i", 0.4454, 0, 0.6737], ["Cu", "4i", 0.3313, 0, 1]], "relaxed_in": "r²SCAN", "starting_structure": "a guess, made by putting other elements into another crystal's structure, and relaxing or resizing it with learned potentials"}, "values": {"anisotropy_constant_MJ_per_m3": 0.56, "anisotropy_energy_meV_per_magnetic_atom": 0.064, "easy_axis": "b", "hard_axis": "[0.08 0 1]", "direction_is_clear_of_the_k_point_error": true, "spin_magnetisation_T": 0.1, "orbital_moments_μB": {"spins along b": {"Pd1": 0.028, "Pd2": 0.019, "Pd3": 0.018, "Pd4": 0.017}, "spins along [1 0 0.32]": {"Pd1": 0.023, "Pd2": 0.017, "Pd3": 0.015, "Pd4": 0.019}}}, "ground_state": {"method": "r²SCAN", "program": "dft", "energy_above_hull_meV_per_atom": 6, "magnetic_order": "ferromagnetic", "kind_of_order_is_decided_in_this_method": false}, "notes_on_the_results": {"notes": ["Spin–orbit coupling is added to the collinear state by second variation. In r²SCAN the spin moments within atomic spheres are Pd1 0.23, Pd2 0.15, Pd3 0.14, Pd4 0.15 μB.", "The easiest direction is b. Spins along [1 0 0.32] cost 0.064 meV per magnetic atom more, and along [0.08 0 1], the hardest, 0.085. The barrier between the first two is K = 0.56 MJ/m³, to within about 0.12 from the k-points and how they are summed.", "In meV per magnetic atom, the energy along [1 0 0.32] less that along b is made of +0.0369 from spin–orbit coupling in second variation with smearing, +0.0270 from removing the smearing and +0.0000 from the dipolar fields between the atoms (without a sample's shape). Half the change in each element's spin–orbit energy is Pd +0.0261, Cu +0.0007. That splits what two elements cause together equally between them, and would add up to the first part if second order were exact. The shares leave out what removing the smearing adds, so they are at best a rough guide to which element causes the anisotropy.", "Orbital moments are means over a site's atoms, projected on orthogonalised (Löwdin) atomic orbitals, in second variation, and positive where parallel to the atom's spin.", "The anisotropy field 2|K|/M would be 14.1 T and the hardness 8.43, but no field, magnetic hardness or energy product is given as a value where μ₀M is under 0.2 T.", "The dipolar part is summed over the spin density of the run without spin–orbit coupling. It leaves out each atom's field on itself, taking an atom to be all the points that lie nearest to it.", "In its projected form, r²SCAN sees the spin density only along the direction that is being tested, so a tilt of the spins away from that direction has no exchange field. Symmetry lets the spins cant when they lie along some of these directions. The projected form leaves out the energy of that canting, which can exceed the whole anisotropy, and reverse its sign.", "The finest k-mesh has 7,776 points. The directions' energies are summed on it by tetrahedra, which have no smearing but converge more slowly with the k-mesh. The density, the spin and orbital moments and the elements' shares have a Gaussian smearing of 0.1 eV. The PAW data and the cutoff, of 495 eV, are the defaults of the DFT code.", "The remaining notes are on the crystal's structure and ground state.", "The magnetic order is undecided, since the lowest states are too close to rank with confidence. DFT often gives a metal weak moments that the real one lacks, so this one's may not be real."]}, "run_times": {"this_property": ["r²SCAN single point (9 atoms, 288 k-points, spin-polarised): 84 s on 8 vCPUs (Intel Xeon).", "NumPy and SciPy, dipolar sum over the spin density: 10 s on 8 vCPUs (Intel Xeon).", "r²SCAN single point with force-theorem magnetic anisotropy, continued from the converged state, 2 runs (9 atoms, 288 k-points, spin-polarised): 3.8 min (2,304-point k-mesh for the non-self-consistent bands) and 8.5 min (7,776-point k-mesh for the non-self-consistent bands) on 8 vCPUs (Intel Xeon).", "Together these used 1.8 vCPU-hours."]}}